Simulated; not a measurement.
{"reaction": "Ti(CH3O)2I2 + CH3OH → Ti(CH3O)3I + HI", "what": "Protolysis in the gas: the CH3O of CH3OH takes the place of I on Ti, and that leaves with its H.", "about": "One reaction of two uncharged molecules in the gas. The first is a precursor for atomic layer or chemical vapour deposition, a fragment of one or the product of its earlier exchanges, and the other a co-reactant, etchant, by-product or radical that it may meet. Such reactions run where doses overlap, and are only analogues of those on a surface. The reaction was listed by rule, so the same pair may react faster in another way, and its molecules may never have been made. Each is taken as a monomer, though some, such as BH3 and many of Al's, dimerise. Formulas show which atoms are joined, and no multiple bonds.", "method": {"program": "PySCF 2.15.1, in Gaussian basis sets with density fitting. Elements beyond Kr have scalar-relativistic core potentials, and lighter ones no relativity.", "search": "The learned potential OrbMol-v2 searched each molecule's shapes, conformers and spins. It sought the path from random guesses with the bonds half made, and by drawing the free molecules together, and followed each saddle down on both sides. Isomers of one complex are taken to interconvert freely.", "structures": "The lowest few forms of each molecule and the lowest path's saddles were relaxed in ωB97X-D3(BJ), in def2-TZVP with def2-SVP on C and H. So were that path's intermediates, and the reactants' complex and the deepest one where the potential binds them by over 34 kJ/mol, in one whole spin. That functional also gave the harmonic vibrations (by finite differences), the dipoles, the Mayer bond orders and the Hirshfeld charges, whose free atoms are spherical, spin-restricted Hartree–Fock ones.", "energies": "Single points on those structures in def2-TZVPD, with no counterpoise correction. ωB97M-V is the main method, and each molecule has the spin that is lowest in it. Open shells are unrestricted, and so is a singlet saddle, pair's complex or molecule with a partly filled d shell, where ωB97X-D3(BJ) finds that lower. Those states were tested for stability only in that functional, from which the others start. The d⁰ molecules of Cr, Ru and Os were tested too, unless a doubt says otherwise, but are taken as open shells only where all four functionals prefer that by 8 kJ/mol or more, since exact exchange favours it. Other singlet molecules are restricted and untested. r²SCAN has no exact exchange, and usually puts barriers too low. Spin–orbit coupling is left out, but for the levels of free O, OH and halogen atoms, which are from separate first-order PBE0 runs in our DFT code.", "CCSD(T)": "On restricted Hartree–Fock orbitals with a frozen core, in def2-TZVPP, plus MP2's change on going to def2-QZVPP. It isn't extrapolated to a complete basis. Transition metals' outer s and p shells, and the d shells of Ga to Br and In to I, are correlated in these valence bases with no counterpoise correction, which overbinds their saddles and complexes (by up to 26 kJ/mol, or 39%, in a few tests in MP2).", "thermal_terms": "Ideal gases at 1 bar, of rigid rotors with unscaled harmonic vibrations, each in one conformer. The entropy of modes under about 100 cm⁻¹ is damped by Grimme's formula. All the methods share these terms.", "rates": "Transition-state theory from the free reactants over each saddle, with Eckart's tunnelling. That is in series with their meeting, as hard spheres 5 Å across, and with the products' parting, by detailed balance with such a meeting (or for a single product, with its falling apart at kT/h). They're forward rates, in the limit of high pressure, with any complex in a steady state. An error of 10 kJ/mol changes one eightfold at 300 °C. The shared entropies' error can be tenfold too, and isn't in the spread."}, "known_errors": ["Against measurements on small molecules, ωB97M-V missed three of our five marks. Its reaction enthalpies are off by 7 kJ/mol on average (8%) in 27 cases with no transition metal, which passed, and by 20 (24%) in 14 with one, which missed. Its 16 rates of abstraction are off threefold on average, which passed. Its 12 other rates are off twentyfold, and their changes between like cases by 106%, which missed. The worst are its only two of transition metals: Ti(NMe2)4 with NH3 is ten million times too slow, for no known reason, and Fe(CO)4 with H2, which changes spin, 20,000 times too fast. Its 20 activation energies are off by 7 kJ/mol (42%), which missed. In that order CCSD(T), which lacks that Ti case, is off by 6%, 16%, elevenfold, eightfold and 21%. Four more cases have no calculated rate. Nearly all the rates are of silanes and germanes, and none is of Mo, W, Ru, Rh or Ir, nor of an exchange between centres, a silylation, an addition to an oxo or a transfer of O.", "In 47 random cases with a rate, most of them small, a separate search from other random starts gave one over ten times higher in 1 (2%), by 300,000 times, and over ten times lower in 2.", "DFT refines only the potential's lowest saddle for a stage, unless that fails. "], "molecules": {"Ti(CH3O)2I2": {"spin": "singlet", "reacting_bonds": ["Ti–I 2.56 Å, order 1.08"], "dipole_D": 4.48, "symmetry_number": 1}, "CH3OH": {"spin": "singlet", "reacting_bonds": ["H–O 0.96 Å, order 0.98"], "dipole_D": 1.78, "symmetry_number": 1}, "Ti(CH3O)3I": {"spin": "singlet", "reacting_bonds": ["Ti–O 1.77 Å, order 1.05"], "dipole_D": 4.27, "symmetry_number": 3}, "HI": {"spin": "singlet", "reacting_bonds": ["H–I 1.61 Å, order 0.99"], "dipole_D": 0.51, "symmetry_number": 1}}, "reaction_enthalpy_at_298_K_kJ_mol": {"ωB97M-V": -2.0, "PW6B95-D3(BJ)": 7.8, "PBE0-D3(BJ)": 8.8, "r²SCAN-D4": 2.4, "CCSD(T)": 7.6, "range": "10.8 kJ/mol, of values near zero", "signs": "too near zero to tell"}, "of_which_zero_point_kJ_mol": -13.1, "reaction_entropy_at_298_K_J_mol_K": -17.5, "ωB97M-V_reaction_free_energy_at_1_bar_kJ_mol": {"100 °C": 4.8, "200 °C": 6.9, "300 °C": 8.8, "400 °C": 10.7}, "paths": [{"whole_spin": "singlet", "tries": 184, "path": "The lowest found. A lower one may exist.", "stages": [{"imaginary_mode_cm-1": "636i", "enthalpy_over_the_free_reactants_at_298_K_kJ_mol": {"ωB97M-V": -5.5, "PW6B95-D3(BJ)": 1.8, "PBE0-D3(BJ)": -8.7, "r²SCAN-D4": -16.5, "range": "18.3 kJ/mol, 225% of their mean size", "signs": "too near zero to tell"}, "of_which_zero_point_kJ_mol": -11.5, "entropy_at_298_K_J_mol_K": -165.1, "parting": ["Ti–I 3.84 Å, order 0.11", "H–O 1.30 Å, order 0.30"], "forming": ["Ti–O 1.88 Å, order 0.73", "H–I 1.80 Å, order 0.69"], "charge_on_the_first_reactants_atoms_e": -0.06, "structure_Å": "Ti 0.00 0.00 0.00; C -0.45 0.58 3.00; H 0.40 1.22 3.29; H -1.37 1.18 2.97; H -0.55 -0.24 3.72; O -0.22 0.03 1.71; C 0.51 2.96 -0.65; H -0.49 3.36 -0.40; H 1.25 3.32 0.08; H 0.80 3.29 -1.66; O 0.47 1.55 -0.62; I -3.27 1.94 0.51; I 1.69 -1.79 -0.73; C -1.91 -0.41 -2.16; H -2.54 -1.27 -2.41; H -2.42 0.53 -2.45; H -0.96 -0.49 -2.70; O -1.69 -0.40 -0.74; H -2.47 0.49 -0.19"}], "lowest_complexes_found": [{"what": "the reactants' complex", "enthalpy_over_the_free_reactants_at_298_K_kJ_mol": {"ωB97M-V": -59.8, "PW6B95-D3(BJ)": -53.2, "PBE0-D3(BJ)": -52.8, "r²SCAN-D4": -54.5, "range": "7.0 kJ/mol, 13% of their mean size", "signs": "agree"}, "entropy_at_298_K_J_mol_K": -172.6, "parting": ["Ti–I 2.65 Å, order 0.90", "H–O 0.97 Å, order 0.92"], "forming": ["Ti–O 2.20 Å, order 0.35", "H–I 2.73 Å, order 0.04"], "charge_on_the_first_reactants_atoms_e": -0.2}]}], "rates": {"°C": [100, 200, 300, 400], "log10_rate_constant_cm3_per_molecule_and_s": {"ωB97M-V": [-14.4, -14.5, -14.5, -14.5], "PW6B95-D3(BJ)": [-15.4, -15.3, -15.2, -15.1], "PBE0-D3(BJ)": [-13.9, -14.1, -14.2, -14.2], "r²SCAN-D4": [-12.8, -13.2, -13.5, -13.6], "range": [2.6, 2.1, 1.7, 1.5]}, "ωB97M-V_log10_chance_per_collision": [-5.0, -5.1, -5.2, -5.2], "ωB97M-V_limited_at_300_°C_by": "a saddle", "ωB97M-V_tunnelling_factor_at_the_highest_saddle": [1.0, 1.0, 1.0, 1.0]}, "run_times": ["search over shapes, conformers and spins, with the learned potential OrbMol-v2, 4 runs (2 to 17 atoms): 7 to 55 s each on 4 vCPUs (AMD EPYC, Intel Xeon).", "ωB97X-D3(BJ) relaxations and vibrations, and single points in four functionals, in PySCF, 2 runs (13 to 17 atoms): 1,057 to 3,620 s each on 8 vCPUs (AMD EPYC).", "ωB97X-D3(BJ) relaxations and vibrations, and single points in four functionals, in PySCF, 2 runs (2 to 6 atoms): 11 to 31 s each on 4 vCPUs (AMD EPYC).", "search for a reaction's path, with the learned potential OrbMol-v2, 2 runs (19 atoms): 410 to 676 s each on 16 vCPUs (AMD EPYC, Intel Xeon).", "ωB97X-D3(BJ) saddle search and vibrations, and single points in four functionals, in PySCF (19 atoms): 2,218 s on 16 vCPUs (AMD EPYC).", "ωB97X-D3(BJ) relaxation of a complex, its vibrations, and single points in four functionals, in PySCF (19 atoms): 2,540 s on 16 vCPUs (AMD EPYC).", "CCSD(T) in a triple-zeta basis, and MP2 in that and a quadruple-zeta one, in PySCF, 2 runs (13 to 17 atoms): 4,258 to 5,892 s each on 32 vCPUs (AMD EPYC, Intel Xeon).", "CCSD(T) in a triple-zeta basis, and MP2 in that and a quadruple-zeta one, in PySCF, 2 runs (2 to 6 atoms): 5 to 21 s each on 4 vCPUs (AMD EPYC)."]}